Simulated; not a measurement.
{"series": "Adsorption of Ru(EtCp)(dmpd) on H-ended (100) faces", "what_changes": "the semiconductor", "about": "These values are gathered from the members' own records, and the series may have further members that aren't given here. A pair of members is compared in the methods that have both. The methods disagree on it if two put it in opposite orders, each by more than any stated margin, and it's otherwise too close to tell if one is within that margin. Signs are counted likewise. A percentage is null where the mean size is within the margin. Agreement between methods doesn't show that they're right.", "quantities": [{"quantity": "adsorption energy, in eV", "methods_and_checks": ["Plane-wave PAW DFT, with one adsorbate in a periodic slab's cell. A learned potential proposed the poses, r²SCAN+rVV10 relaxed the best, and the other functionals took its lowest structure, which they relaxed again on metals and left as it was elsewhere, so another form may be lower in them. Each value is for the lowest structure found in which the adsorbate stays whole, counted from the clean slab and the free adsorbate, and is negative for binding. A member that reacted in every start, or in effect in its lowest structure, is missing. Reactions weren't searched for and no barrier was calculated, so a member with no remark on a lower product may be only metastable too. Members can also differ in their cell, as each one's coverage shows, and unlike surfaces in their slab's thickness and in how fully they're ended."], "members": [{"member": "diamond(100)-(2×1), with one H on each dimer atom", "note": "1.0 per nm²; no bond to the surface; without the slab its periodic images attract it by 0.09 eV in r²SCAN+rVV10; its class is unchecked against measurements", "r²SCAN+rVV10": -0.75, "rev-vdW-DF2": -0.65, "RPBE-D3": -0.7, "HSE06-D3": -0.77, "ωB97M-V": -0.91}, {"member": "Si(100)-(2×1), with one H on each dimer atom", "note": "0.8 per nm²; no bond to the surface; without the slab its periodic images attract it by 0.06 eV in r²SCAN+rVV10; its class is unchecked against measurements", "r²SCAN+rVV10": -0.62, "rev-vdW-DF2": -0.64, "RPBE-D3": -0.62, "HSE06-D3": -0.8, "ωB97M-V": -0.76}, {"member": "Si₀.₅Ge₀.₅(100)-(2×1), with one H on each dimer atom", "note": "0.8 per nm²; no bond to the surface; its class is unchecked against measurements", "r²SCAN+rVV10": -0.61, "rev-vdW-DF2": -0.56, "RPBE-D3": -0.58, "HSE06-D3": -0.76, "ωB97M-V": -0.74}], "agreement": {"margin": 0.05, "all methods": {"on_each_member's_sign": {"agree": 3, "disagree": 0}, "on_each_pair's_order": {"agree": 0, "disagree": 0, "too_close_to_tell": 3}}, "rev-vdW-DF2 against r²SCAN+rVV10": {"on_each_member's_sign": {"agree": 3, "disagree": 0}, "on_each_pair's_order": {"agree": 1, "disagree": 0, "too_close_to_tell": 2}, "mean_difference": 0.0433, "mean_absolute_difference_as_percent_of_the_mean_size": 8.6, "mean_absolute_difference_in_changes_between_members_as_percent_of_their_mean_size": 85.7}, "RPBE-D3 against r²SCAN+rVV10": {"on_each_member's_sign": {"agree": 3, "disagree": 0}, "on_each_pair's_order": {"agree": 2, "disagree": 0, "too_close_to_tell": 1}, "mean_difference": 0.0267, "mean_absolute_difference_as_percent_of_the_mean_size": 4.0, "mean_absolute_difference_in_changes_between_members_as_percent_of_their_mean_size": 35.7}, "HSE06-D3 against r²SCAN+rVV10": {"on_each_member's_sign": {"agree": 3, "disagree": 0}, "on_each_pair's_order": {"agree": 0, "disagree": 0, "too_close_to_tell": 3}, "mean_difference": -0.117, "mean_absolute_difference_as_percent_of_the_mean_size": 17.7, "mean_absolute_difference_in_changes_between_members_as_percent_of_their_mean_size": 114.3}, "ωB97M-V against r²SCAN+rVV10": {"on_each_member's_sign": {"agree": 3, "disagree": 0}, "on_each_pair's_order": {"agree": 2, "disagree": 0, "too_close_to_tell": 1}, "mean_difference": -0.143, "mean_absolute_difference_as_percent_of_the_mean_size": 21.7, "mean_absolute_difference_in_changes_between_members_as_percent_of_their_mean_size": 21.4}}}]}